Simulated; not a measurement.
{"material": "P-3m1 HfS₂(0001) on P-4m2 CdZnTe₂(112) [zincblende (110)]", "family": "junctions of semiconductors and insulators", "design": {"substrate": "CdZnTe2", "film": "HfS2", "fit": 1}, "method": "One abrupt interface between two stoichiometric slabs in vacuum, at 0 K, with the film strained to the substrate. Indices are on the axes of each space group's standard setting. Each crystal was relaxed beforehand in r²SCAN+rVV10 in VASP. The learned potential PET-MAD ranked its faces and endings, and with D3 chose the arrangement, and but for magnetic metals and some other magnets set the film's thinning and inner displacements and each slab's far face, which DFT holds as they are. r²SCAN+rVV10 in our DFT code (PAW, 480 eV, dipole correction) relaxed up to 6 Å on each side of the interface, and the same atoms of each slab alone, for up to three pairs of endings. The values are those of the pair with the highest work of separation less the cost of its two cuts, which is the potential's less what the bare slabs gain in DFT. Band edges are those of the unstrained bulk crystals in HSE06, plus any spin–orbit shift from r²SCAN in VASP, lined up by the atoms' potentials in each slab's middle, and followed to the interface along any field there.", "check_against_measurements": {"summary": "The valence offsets were compared with published measurements on 103 pairs, whatever face was measured, and the conduction offsets on 40, many of them derived from measured gaps. They were 0.91 and 0.93 eV off (root mean square). Half of the valence offsets were within 0.38 eV, but 19 missed by over 1 eV, and the worst by 3.9 eV. Sorted afterwards, those with a face that is said to be made neutral by a partly filled plane, or with a warning of a field, did no better than predicting no change, and those with a gap of over 6 eV were about 1.2 eV off. The work and the dipole are unchecked. About a fifth of the library was added after this comparison: most of its magnets, ordered alloys and semimetals, every crystal of over 24 atoms, and those with Pr, Nd or a noble gas.", "properties": {"valence offset": {"bar": "missed, with a mean error in a change of 0.92 eV, against a bar of 0.35 and 1.76 for predicting no change", "least_change_taken_as_resolved": "0.95 eV"}, "conduction offset": {"bar": "missed, with a mean error in a change of 0.70 eV, against a bar of 0.35 and 1.42 for predicting no change", "least_change_taken_as_resolved": "0.95 eV"}}}, "warnings": ["CdZnTe₂ is a small ordered cell, which stands for a crystal whose mixed atoms are usually disordered. Its gap and band edges may differ from a random one's by a few tenths of an eV.", "Nothing tests how far the two crystals would react in time, or whether this interface could be grown. Other faces, endings or oxygen contents can give very different values."], "substrate": {"formula": "CdZnTe2", "space_group": "P-4m2", "lattice_lengths_A": [4.431, 4.431, 6.381], "face": "(112)", "cells_in_the_ending": 1, "outer_planes_before_relaxing": "CdZnTe₂, CdZnTe₂ at 2.3 Å", "on_the_relaxed_bare_face": "each element's outermost atom lies at a depth of 0.0 Å for Te, 0.9 Å for Cd and 0.9 Å for Zn", "hse06_gap_eV": 1.53, "r2scan_rvv10_gap_without_spin_orbit_coupling_eV": 1.36, "spin_orbit_coupling_included": true, "bare_ionisation_energy_eV": 5.37, "bare_electron_affinity_eV": 3.84}, "film": {"formula": "HfS2", "space_group": "P-3m1", "lattice_lengths_A": [3.63, 3.63, 5.885], "face": "(0001)", "cells_in_the_ending": 1, "outer_planes_before_relaxing": "S, Hf at 1.4 Å, S at 2.9 Å", "on_the_relaxed_bare_face": "each element's outermost atom lies at a depth of 0.0 Å for S and 1.4 Å for Hf", "note": "The lattice lengths are the unstrained crystal's, and the bare levels the strained film's.", "hse06_gap_eV": 1.85, "r2scan_rvv10_gap_without_spin_orbit_coupling_eV": 1.33, "spin_orbit_coupling_included": true, "bare_ionisation_energy_eV": 6.79, "bare_electron_affinity_eV": 4.95}, "fit": "10 cells of HfS₂(0001) on 2 of CdZnTe₂(112), with [1-100] along [1-10], in 112.1 Å² and 200 atoms; the film is strained by −0.3% and −1.5% in the plane and +0.7% along its normal", "values": {"valence_offset_eV": -1.32, "conduction_offset_eV": -1.0, "work_of_separation_J_per_m2": 0.19, "shortest_distance_across_A": 3.54, "interface_dipole_eV": 0.11, "alignment": "staggered (type II), with the lower conduction edge in HfS₂ and the higher valence edge in CdZnTe₂"}, "standard_errors": {}, "definitions": {"valence_offset_eV": "The film's valence edge less the substrate's.", "conduction_offset_eV": "The film's conduction edge less the substrate's.", "work_of_separation_J_per_m2": "The energy to part the interface into two relaxed slabs, with the film still strained.", "shortest_distance_across_A": "The shortest distance between an atom of the substrate and one of the film.", "interface_dipole_eV": "How far joining raises the film's levels against the substrate's, from where a common vacuum level puts them."}, "search": ["the learned potential PET-MAD, with D3's dispersion, relaxed 32 placings, and has a work of separation of 0.23 J/m² for this one", "CdZnTe₂ ends, before relaxing and in one cell of its face, in CdZnTe₂, CdZnTe₂ at 2.3 Å", "HfS₂ ends, before relaxing and in one cell of its face, in S, Hf at 1.4 Å, S at 2.9 Å", "CdZnTe₂'s indices are on its ordered cell's axes, and its (112) is the (110) face of its parent zincblende"], "other_endings": [], "bonding": "shortest distance across 3.54 Å (S–Te, the film's atom first); contacts within 1.17 times their covalent radii and 0.7 Å of both atoms' shortest: none", "structure": {"cell_A": [[6.266, 0.0, 0.0], [0.0, 17.885, 0.0], [0.0, 0.0, 57.6]], "symbols": "Te Cd Zn Te Te Cd Zn Te Te Cd Zn Te Te Cd Zn Te Te Cd Zn Te Te Cd Zn Te Te Cd Zn Te Te Cd Zn Te Te Cd Zn Te Te Cd Zn Te Te Cd Zn Te Te Cd Zn Te Te Cd Zn Te Te Cd Zn Te Te Cd Zn Te Te Cd Zn Te Te Cd Zn Te Te Cd Zn Te Te Cd Zn Te Te Cd Zn Te S Hf S S Hf S S Hf S S Hf S S Hf S S Hf S S Hf S S Hf S S Hf S S Hf S S Hf S S Hf S S Hf S S Hf S S Hf S S Hf S S Hf S S Hf S S Hf S S Hf S S Hf S S Hf S S Hf S S Hf S S Hf S S Hf S S Hf S S Hf S S Hf S S Hf S S Hf S S Hf S S Hf S S Hf S S Hf S S Hf S S Hf S S Hf S S Hf S S Hf S", "substrate_atoms": 80, "positions_from_the_learned_potential_A": [[1.54, 8.49, 6.64], [2.68, 1.92, 7.46], [2.69, 6.33, 7.49], [1.32, 4.25, 6.8], [4.73, 6.3, 9.09], [0.09, 8.62, 9.05], [0.02, 4.15, 9.09], [4.75, 2.0, 9.28], [1.56, 4.1, 11.27], [3.13, 6.42, 11.38], [3.13, 1.95, 11.38], [1.57, 8.75, 11.48], [4.7, 1.9, 13.53], [0.0, 4.23, 13.62], [0.0, 8.7, 13.62], [4.7, 6.56, 13.71], [1.57, 8.65, 15.76], [3.13, 2.03, 15.85], [3.13, 6.5, 15.85], [1.57, 4.36, 15.95], [4.7, 6.45, 18.0], [0.0, 8.78, 18.09], [0.0, 4.31, 18.09], [4.7, 2.17, 18.18], [1.57, 4.26, 20.23], [3.13, 6.59, 20.32], [3.13, 2.11, 20.32], [1.57, 8.92, 20.42], [4.67, 2.06, 22.48], [6.24, 4.39, 22.54], [6.26, 8.87, 22.56], [4.69, 6.73, 22.66], [1.55, 8.81, 24.71], [3.17, 2.19, 24.9], [3.13, 6.69, 24.84], [1.58, 4.52, 24.84], [4.43, 6.55, 27.1], [5.85, 17.83, 26.59], [5.82, 4.49, 26.45], [4.66, 2.34, 27.24], [1.54, 17.43, 6.64], [2.68, 10.87, 7.46], [2.69, 15.28, 7.49], [1.32, 13.19, 6.8], [4.73, 15.25, 9.09], [0.09, 17.56, 9.05], [0.02, 13.09, 9.09], [4.75, 10.94, 9.28], [1.56, 13.04, 11.27], [3.13, 15.37, 11.38], [3.13, 10.89, 11.38], [1.57, 17.7, 11.48], [4.7, 10.84, 13.53], [0.0, 13.17, 13.62], [0.0, 17.64, 13.62], [4.7, 15.5, 13.71], [1.57, 17.59, 15.76], [3.13, 10.98, 15.85], [3.13, 15.45, 15.85], [1.57, 13.31, 15.95], [4.7, 15.39, 18.0], [0.0, 17.72, 18.09], [0.0, 13.25, 18.09], [4.7, 11.11, 18.18], [1.57, 13.2, 20.23], [3.13, 15.53, 20.32], [3.13, 11.06, 20.32], [1.57, 17.86, 20.42], [4.67, 11.0, 22.48], [6.24, 13.32, 22.54], [6.26, 17.82, 22.55], [4.7, 15.67, 22.65], [1.58, 17.76, 24.66], [3.17, 11.11, 24.89], [3.16, 15.62, 24.83], [1.6, 13.47, 24.82], [4.45, 15.52, 27.1], [5.84, 8.89, 26.7], [5.84, 13.47, 26.43], [4.67, 11.33, 27.22], [4.19, 9.07, 50.96], [5.24, 7.28, 49.51], [3.16, 7.28, 48.06], [4.21, 9.08, 45.05], [5.25, 7.29, 43.6], [3.17, 7.29, 42.15], [4.21, 9.08, 39.12], [5.25, 7.29, 37.67], [3.17, 7.29, 36.22], [4.23, 9.06, 33.24], [5.27, 7.27, 31.79], [3.18, 7.28, 30.36], [4.19, 12.65, 50.96], [5.24, 10.86, 49.51], [3.16, 10.86, 48.06], [4.21, 12.65, 45.05], [5.25, 10.86, 43.6], [3.17, 10.86, 42.15], [4.21, 12.65, 39.12], [5.25, 10.86, 37.67], [3.17, 10.86, 36.22], [4.23, 12.64, 33.23], [5.27, 10.85, 31.79], [3.17, 10.84, 30.37], [1.06, 10.86, 50.96], [2.11, 9.07, 49.51], [0.03, 9.07, 48.06], [1.07, 10.86, 45.05], [2.12, 9.08, 43.6], [0.04, 9.07, 42.15], [1.07, 10.86, 39.12], [2.12, 9.08, 37.67], [0.04, 9.07, 36.22], [1.07, 10.85, 33.25], [2.14, 9.06, 31.81], [0.05, 9.06, 30.31], [4.19, 16.23, 50.96], [5.24, 14.43, 49.51], [3.16, 14.44, 48.06], [4.21, 16.23, 45.05], [5.25, 14.44, 43.6], [3.17, 14.44, 42.15], [4.21, 16.23, 39.12], [5.25, 14.44, 37.67], [3.17, 14.44, 36.22], [4.22, 16.22, 33.22], [5.28, 14.42, 31.78], [3.19, 14.41, 30.33], [1.06, 14.44, 50.96], [2.11, 12.64, 49.51], [0.03, 12.65, 48.06], [1.07, 14.44, 45.05], [2.12, 12.65, 43.6], [0.04, 12.65, 42.15], [1.07, 14.44, 39.12], [2.12, 12.65, 37.67], [0.04, 12.65, 36.22], [1.09, 14.44, 33.23], [2.14, 12.64, 31.8], [0.06, 12.64, 30.33], [4.19, 1.92, 50.96], [5.24, 0.12, 49.51], [3.16, 0.13, 48.06], [4.21, 1.92, 45.05], [5.25, 0.13, 43.6], [3.17, 0.13, 42.15], [4.21, 1.92, 39.12], [5.25, 0.13, 37.67], [3.17, 0.13, 36.22], [4.23, 1.9, 33.23], [5.28, 0.12, 31.78], [3.2, 0.12, 30.3], [1.06, 0.13, 50.96], [2.11, 16.22, 49.51], [0.03, 16.23, 48.06], [1.07, 0.13, 45.05], [2.12, 16.23, 43.6], [0.04, 16.23, 42.15], [1.07, 0.13, 39.12], [2.12, 16.23, 37.67], [0.04, 16.23, 36.22], [1.1, 0.11, 33.22], [2.15, 16.21, 31.76], [0.06, 16.22, 30.31], [4.19, 5.5, 50.96], [5.24, 3.7, 49.51], [3.16, 3.71, 48.06], [4.21, 5.5, 45.05], [5.25, 3.71, 43.6], [3.17, 3.71, 42.15], [4.21, 5.5, 39.12], [5.25, 3.71, 37.67], [3.17, 3.71, 36.22], [4.22, 5.49, 33.23], [5.28, 3.69, 31.8], [3.2, 3.71, 30.34], [1.06, 3.71, 50.96], [2.11, 1.91, 49.51], [0.03, 1.92, 48.06], [1.07, 3.71, 45.05], [2.12, 1.92, 43.6], [0.04, 1.92, 42.15], [1.07, 3.71, 39.12], [2.12, 1.92, 37.67], [0.04, 1.92, 36.22], [1.09, 3.69, 33.23], [2.15, 1.9, 31.78], [0.07, 1.91, 30.34], [1.06, 7.28, 50.96], [2.11, 5.49, 49.51], [0.03, 5.5, 48.06], [1.07, 7.29, 45.05], [2.12, 5.5, 43.6], [0.04, 5.5, 42.15], [1.07, 7.29, 39.12], [2.12, 5.5, 37.67], [0.04, 5.5, 36.22], [1.07, 7.27, 33.24], [2.14, 5.48, 31.79], [0.06, 5.48, 30.32]], "relaxed_positions_A": [[1.54, 8.49, 6.64], [2.68, 1.92, 7.46], [2.69, 6.33, 7.49], [1.32, 4.25, 6.8], [4.73, 6.3, 9.09], [0.09, 8.62, 9.05], [0.02, 4.15, 9.09], [4.75, 2.0, 9.28], [1.56, 4.1, 11.27], [3.13, 6.42, 11.38], [3.13, 1.95, 11.38], [1.57, 8.75, 11.48], [4.7, 1.9, 13.53], [0.0, 4.23, 13.62], [0.0, 8.7, 13.62], [4.7, 6.56, 13.71], [1.57, 8.65, 15.76], [3.13, 2.03, 15.85], [3.13, 6.5, 15.85], [1.57, 4.36, 15.95], [4.7, 6.45, 18.0], [0.0, 8.78, 18.09], [0.0, 4.31, 18.09], [4.7, 2.17, 18.18], [1.57, 4.26, 20.23], [3.13, 6.59, 20.32], [3.13, 2.11, 20.32], [1.57, 8.92, 20.42], [4.67, 2.06, 22.49], [6.24, 4.38, 22.52], [6.26, 8.87, 22.54], [4.69, 6.72, 22.66], [1.57, 8.81, 24.69], [3.17, 2.19, 24.89], [3.15, 6.68, 24.83], [1.59, 4.52, 24.82], [4.44, 6.54, 27.1], [5.82, 17.83, 26.51], [5.83, 4.47, 26.42], [4.65, 2.33, 27.24], [1.54, 17.43, 6.64], [2.68, 10.87, 7.46], [2.69, 15.28, 7.49], [1.32, 13.19, 6.8], [4.73, 15.25, 9.09], [0.09, 17.56, 9.05], [0.02, 13.09, 9.09], [4.75, 10.94, 9.28], [1.56, 13.04, 11.27], [3.13, 15.37, 11.38], [3.13, 10.89, 11.38], [1.57, 17.7, 11.48], [4.7, 10.84, 13.53], [0.0, 13.17, 13.62], [0.0, 17.64, 13.62], [4.7, 15.5, 13.71], [1.57, 17.59, 15.76], [3.13, 10.98, 15.85], [3.13, 15.45, 15.85], [1.57, 13.31, 15.95], [4.7, 15.39, 18.0], [0.0, 17.72, 18.09], [0.0, 13.25, 18.09], [4.7, 11.11, 18.18], [1.57, 13.2, 20.23], [3.13, 15.53, 20.32], [3.13, 11.06, 20.32], [1.57, 17.86, 20.42], [4.67, 10.99, 22.49], [6.24, 13.31, 22.52], [6.26, 17.82, 22.53], [4.7, 15.66, 22.65], [1.59, 17.75, 24.66], [3.17, 11.12, 24.9], [3.16, 15.62, 24.82], [1.6, 13.46, 24.81], [4.45, 15.52, 27.1], [5.83, 8.88, 26.61], [5.84, 13.47, 26.4], [4.69, 11.31, 27.23], [4.18, 9.06, 51.01], [5.23, 7.26, 49.55], [3.15, 7.27, 48.1], [4.2, 9.06, 45.1], [5.25, 7.27, 43.65], [3.17, 7.27, 42.19], [4.2, 9.06, 39.17], [5.25, 7.27, 37.72], [3.17, 7.27, 36.27], [4.22, 9.06, 33.27], [5.26, 7.27, 31.82], [3.17, 7.28, 30.38], [4.18, 12.64, 51.01], [5.23, 10.84, 49.55], [3.15, 10.85, 48.1], [4.2, 12.64, 45.1], [5.25, 10.85, 43.65], [3.17, 10.85, 42.19], [4.2, 12.64, 39.17], [5.25, 10.85, 37.72], [3.17, 10.85, 36.27], [4.22, 12.64, 33.27], [5.26, 10.85, 31.83], [3.17, 10.84, 30.39], [1.05, 10.85, 51.01], [2.1, 9.05, 49.55], [0.02, 9.06, 48.1], [1.07, 10.85, 45.1], [2.11, 9.06, 43.65], [0.03, 9.06, 42.19], [1.07, 10.85, 39.17], [2.11, 9.06, 37.72], [0.03, 9.06, 36.27], [1.07, 10.85, 33.28], [2.13, 9.06, 31.84], [0.05, 9.06, 30.35], [4.18, 16.21, 51.01], [5.23, 14.42, 49.55], [3.15, 14.42, 48.1], [4.2, 16.22, 45.1], [5.25, 14.43, 43.65], [3.17, 14.43, 42.19], [4.2, 16.22, 39.17], [5.25, 14.43, 37.72], [3.17, 14.43, 36.27], [4.23, 16.22, 33.25], [5.27, 14.42, 31.81], [3.18, 14.41, 30.36], [1.05, 14.43, 51.01], [2.1, 12.63, 49.55], [0.02, 12.64, 48.1], [1.07, 14.43, 45.1], [2.11, 12.64, 43.65], [0.03, 12.64, 42.19], [1.07, 14.43, 39.17], [2.11, 12.64, 37.72], [0.03, 12.64, 36.27], [1.08, 14.44, 33.26], [2.13, 12.63, 31.83], [0.06, 12.63, 30.36], [4.18, 1.91, 51.01], [5.23, 0.11, 49.55], [3.15, 0.12, 48.1], [4.2, 1.91, 45.1], [5.25, 0.12, 43.65], [3.17, 0.12, 42.19], [4.2, 1.91, 39.17], [5.25, 0.12, 37.72], [3.17, 0.12, 36.27], [4.23, 1.9, 33.26], [5.29, 0.12, 31.8], [3.2, 0.12, 30.34], [1.05, 0.12, 51.01], [2.1, 16.21, 49.55], [0.02, 16.21, 48.1], [1.07, 0.12, 45.1], [2.11, 16.22, 43.65], [0.03, 16.22, 42.19], [1.07, 0.12, 39.17], [2.11, 16.22, 37.72], [0.03, 16.22, 36.27], [1.1, 0.11, 33.25], [2.15, 16.21, 31.79], [0.06, 16.21, 30.34], [4.18, 5.48, 51.01], [5.23, 3.69, 49.55], [3.15, 3.69, 48.1], [4.2, 5.49, 45.1], [5.25, 3.7, 43.65], [3.17, 3.7, 42.19], [4.2, 5.49, 39.17], [5.25, 3.7, 37.72], [3.17, 3.7, 36.27], [4.22, 5.48, 33.27], [5.28, 3.69, 31.81], [3.19, 3.71, 30.36], [1.05, 3.69, 51.01], [2.1, 1.9, 49.55], [0.02, 1.9, 48.1], [1.07, 3.7, 45.1], [2.11, 1.91, 43.65], [0.03, 1.91, 42.19], [1.07, 3.7, 39.17], [2.11, 1.91, 37.72], [0.03, 1.91, 36.27], [1.09, 3.69, 33.26], [2.15, 1.91, 31.8], [0.07, 1.91, 30.36], [1.05, 7.27, 51.01], [2.1, 5.48, 49.55], [0.02, 5.48, 48.1], [1.07, 7.27, 45.1], [2.11, 5.48, 43.65], [0.03, 5.48, 42.19], [1.07, 7.27, 39.17], [2.11, 5.48, 37.72], [0.03, 5.48, 36.27], [1.07, 7.27, 33.28], [2.14, 5.48, 31.82], [0.05, 5.48, 30.35]], "largest_force_eV_per_A": 0.034}, "run_times": ["structure search with the learned potential PET-MAD and D3 (200 atoms): 221 s on 16 vCPUs (AMD EPYC).", "r²SCAN+rVV10 potentials and edges of a bulk crystal in our DFT code, 2 runs (3 to 4 atoms): 5 s each on 16 vCPUs (AMD EPYC).", "HSE06 band edges of a bulk crystal in our DFT code, 2 runs (3 to 4 atoms): 8 s each on 16 vCPUs (AMD EPYC).", "r²SCAN+rVV10 relaxation of a slab in our DFT code, 3 runs (80 to 200 atoms): 63 to 1,421 s each on 16 vCPUs (AMD EPYC, Intel Xeon).", "r²SCAN+rVV10 single point of a slab in our DFT code, 3 runs (80 to 200 atoms): 76 to 1,033 s each on 16 vCPUs (AMD EPYC, Intel Xeon)."]}